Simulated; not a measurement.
{"formula": "RaSiAs2", "space_group": "I-42d", "property": "band gap", "method": {"name": "HSE06, without phonons or spin–orbit coupling, but for the values that name the coupling", "program": "dft", "known_error": "In our tests on 150 semiconductors to which it gave 1 to 4 eV, HSE06 missed the measured gap by 0.3 eV on average, and was up to about 1 eV too narrow in ionic ones."}, "notes": ["The change that spin–orbit coupling makes to the gap is from HSE06 made self-consistent with it.", "The remaining notes are on the crystal's structure and ground state.", "Nearly all the compounds of Ra from which the hull is built are copies of like elements' compounds, so a missing competing phase is likelier than usual."], "values": {"band_gap_eV": 1.19, "gap_type": "direct", "valence_top_at": "Γ", "conduction_bottom_at": "Γ", "least_direct_gap_eV": 1.19, "band_gap_with_spin_orbit_eV": 1.17, "least_direct_gap_with_spin_orbit_eV": 1.17}, "structure": {"cell": {"a": 7.439, "c": 8.077}, "sites": [["Ra", "4a", 0, 0, 0], ["Si", "4b", 0, 0, 0.5], ["As", "8d", 0.3552, 0.25, 0.125]], "relaxed_in": "r²SCAN+rVV10", "starting_structure": "a guess, made by putting other elements into another crystal's structure, with its cell estimated from like compounds, by learned potentials and a fit to DFT's volumes"}, "ground_state": {"method": "r²SCAN+rVV10", "program": "dft", "energy_above_hull_meV_per_atom": 8, "band_gap_eV": 0.87, "band_gap_with_spin_orbit_eV": 0.86, "magnetic_order": "none"}, "run_times": {"this_property": ["HSE06 single point with band energies (8 atoms, 4×4×4 k-mesh, bands at 2 k-points): 45 s on 16 vCPUs (Intel Xeon).", "HSE06 single point (8 atoms, 16 k-points): 12 s on 16 vCPUs (Intel Xeon).", "HSE06+SOC single point (8 atoms, 16 k-points): 1.9 min on 32 vCPUs (Intel Xeon).", "Together these used 76 vCPU-minutes."]}}